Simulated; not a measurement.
{"material": "P2₁/c PrCuS₂(001) on F-43m BAs(110)", "family": "junctions of semiconductors and insulators", "design": {"substrate": "BAs", "film": "PrCuS2", "fit": 1}, "method": "One abrupt interface between two stoichiometric slabs in vacuum, at 0 K, with the film strained to the substrate. Indices are on the axes of each space group's standard setting. Each crystal was relaxed beforehand in r²SCAN+rVV10 in VASP. The learned potential PET-MAD ranked its faces and endings, and with D3 chose the arrangement, and but for magnetic metals and some other magnets set the film's thinning and inner displacements and each slab's far face, which DFT holds as they are. r²SCAN+rVV10 in our DFT code (PAW, 480 eV, dipole correction) relaxed up to 6 Å on each side of the interface, and the same atoms of each slab alone, for up to three pairs of endings. The values are those of the pair with the highest work of separation less the cost of its two cuts, which is the potential's less what the bare slabs gain in DFT. Band edges are those of the unstrained bulk crystals in HSE06, plus any spin–orbit shift from r²SCAN in VASP, lined up by the atoms' potentials in each slab's middle, and followed to the interface along any field there.", "check_against_measurements": {"summary": "The valence offsets were compared with published measurements on 103 pairs, whatever face was measured, and the conduction offsets on 40, many of them derived from measured gaps. They were 0.91 and 0.93 eV off (root mean square). Half of the valence offsets were within 0.38 eV, but 19 missed by over 1 eV, and the worst by 3.9 eV. Sorted afterwards, those with a face that is said to be made neutral by a partly filled plane, or with a warning of a field, did no better than predicting no change, and those with a gap of over 6 eV were about 1.2 eV off. The work and the dipole are unchecked. About a fifth of the library was added after this comparison: most of its magnets, ordered alloys and semimetals, every crystal of over 24 atoms, and those with Pr, Nd or a noble gas.", "properties": {"valence offset": {"bar": "missed, with a mean error in a change of 0.92 eV, against a bar of 0.35 and 1.76 for predicting no change", "least_change_taken_as_resolved": "0.95 eV"}, "conduction offset": {"bar": "missed, with a mean error in a change of 0.70 eV, against a bar of 0.35 and 1.42 for predicting no change", "least_change_taken_as_resolved": "0.95 eV"}}}, "known_limit": "Our DFT code often warns that a k-mesh, which is shifted off Γ, lacks the crystal's symmetry. For 107 bulk crystals with that warning, the HSE06 gaps were within 0.1 eV of VASP's. Its effect on the slabs is untested.", "warnings": ["The 4f electrons of Pr are held in the core, as for a trivalent atom, by pslibrary's PAW files with an added f projector that was set by agreement with VASP.", "In real PrCuS₂, 4f levels can lie inside this gap, which may then be narrower, and neither code has them.", "Nothing tests how far the two crystals would react in time, or whether this interface could be grown. Other faces, endings or oxygen contents can give very different values."], "caution": "Some of these results are doubtful; see the notes after them.", "substrate": {"formula": "BAs", "space_group": "F-43m", "lattice_lengths_A": [4.78, 4.78, 4.78], "face": "(110)", "cells_in_the_ending": 1, "outer_planes_before_relaxing": "BAs, BAs at 1.7 Å", "on_the_relaxed_bare_face": "each element's outermost atom lies at a depth of 0.0 Å for As and 0.5 Å for B", "hse06_gap_eV": 1.75, "r2scan_rvv10_gap_without_spin_orbit_coupling_eV": 1.34, "spin_orbit_coupling_included": true, "bare_ionisation_energy_eV": 5.45, "bare_electron_affinity_eV": 3.69}, "film": {"formula": "PrCuS2", "space_group": "P2_1/c", "lattice_lengths_A": [6.531, 7.22, 6.86], "face": "(001)", "cells_in_the_ending": 1, "outer_planes_before_relaxing": "S, Cu at 0.4 Å, PrS at 1.4 Å, PrS at 2.0 Å (the cut goes through a plane of S₂, and leaves it partly filled, with S)", "on_the_relaxed_bare_face": "each element's outermost atom lies at a depth of 0.0 Å for S, 1.3 Å for Pr and 1.3 Å for Cu", "note": "The lattice lengths are the unstrained crystal's, and the bare levels the strained film's.", "hse06_gap_eV": 2.06, "r2scan_rvv10_gap_without_spin_orbit_coupling_eV": 1.37, "spin_orbit_coupling_included": true, "bare_ionisation_energy_eV": 5.68, "bare_electron_affinity_eV": 3.62}, "fit": "2 cells of PrCuS₂(001) on 6 of BAs(110), with [100] along [1-10], in 97.0 Å² and 280 atoms; the film is strained by +3.5% and −0.7% in the plane and −1.0% along its normal", "values": {"valence_offset_eV": -0.39, "conduction_offset_eV": -0.09, "work_of_separation_J_per_m2": 0.96, "shortest_distance_across_A": 1.9, "interface_dipole_eV": -0.15, "alignment": "between types I and II, as the two conduction edges are nearly level"}, "standard_errors": {}, "definitions": {"valence_offset_eV": "The film's valence edge less the substrate's.", "conduction_offset_eV": "The film's conduction edge less the substrate's.", "work_of_separation_J_per_m2": "The energy to part the interface into two relaxed slabs, with the film still strained.", "shortest_distance_across_A": "The shortest distance between an atom of the substrate and one of the film.", "interface_dipole_eV": "How far joining raises the film's levels against the substrate's, from where a common vacuum level puts them."}, "search": ["the learned potential PET-MAD, with D3's dispersion, relaxed 32 placings, and has a work of separation of 1.08 J/m² for this one", "BAs ends, before relaxing and in one cell of its face, in BAs, BAs at 1.7 Å", "PrCuS₂ ends, before relaxing and in one cell of its face, in S, Cu at 0.4 Å, PrS at 1.4 Å, PrS at 2.0 Å (the cut goes through a plane of S₂, and leaves it partly filled, with S)", "the potential has no spin, and was given La in place of Pr"], "other_endings": [], "bonding": "shortest distance across 1.90 Å (S–B, the film's atom first); contacts within 1.17 times their covalent radii and 0.7 Å of both atoms' shortest: S–B 2.1 per nm² at 1.90–1.91 Å, Cu–As 1.0 per nm² at 2.32 Å, Pr–As 4.1 per nm² at 3.00–3.64 Å", "structure": {"cell_A": [[6.761, 0.0, 0.0], [0.0, 14.341, 0.0], [0.0, 0.0, 60.48]], "symbols": "B As B As B As B As B As B As B As B As B As B As B As B As B As B As B As B As B As B As B As B As B As B As B As B As B As B As B As B As B As B As B As B As B As B As B As B As B As B As B As B As B As B As B As B As B As B As B As B As B As B As B As B As B As B As B As B As B As B As B As B As B As B As B As B As B As B As B As B As B As B As B As B As B As B As B As B As B As B As B As B As B As B As B As B As S Cu Pr S S Pr Cu S S Cu Pr S S Pr Cu S S Cu Pr S S Pr Cu S S Cu Pr S S Pr Cu S S Cu Pr S S Pr Cu S S Cu Pr S S Pr Cu S S Cu Pr S S Pr Cu S S Cu Pr S S Pr Cu S S Cu Pr S S Pr Cu S S Cu Pr S S Pr Cu S S Cu Pr S S Pr Cu S S Cu Pr S S Pr Cu S S Cu Pr S S Pr Cu S S Cu Pr S S Pr Cu S", "substrate_atoms": 168, "positions_from_the_learned_potential_A": [[1.69, 2.12, 7.21], [6.76, 1.12, 6.68], [6.76, 4.78, 8.51], [1.69, 3.61, 8.52], [1.69, 2.38, 10.22], [0.0, 1.19, 10.21], [0.0, 0.0, 11.9], [1.69, 3.59, 11.9], [1.69, 2.39, 13.59], [0.0, 1.2, 13.59], [0.0, 0.0, 15.28], [1.69, 3.59, 15.28], [1.69, 2.39, 16.97], [0.0, 1.2, 16.97], [0.0, 4.78, 18.66], [1.69, 3.59, 18.66], [1.69, 2.39, 20.35], [0.0, 1.2, 20.35], [0.0, 0.0, 22.04], [1.69, 3.59, 22.04], [1.69, 2.39, 23.73], [0.0, 1.2, 23.73], [0.0, 14.33, 25.41], [1.69, 3.6, 25.42], [1.7, 2.42, 27.12], [0.02, 1.25, 27.1], [0.01, 14.1, 28.43], [1.7, 3.59, 28.95], [1.69, 6.9, 7.21], [6.76, 5.9, 6.68], [6.76, 9.56, 8.51], [1.69, 8.39, 8.52], [1.69, 7.16, 10.22], [0.0, 5.97, 10.21], [0.0, 4.78, 11.9], [1.69, 8.37, 11.9], [1.69, 7.17, 13.59], [0.0, 5.98, 13.59], [0.0, 4.78, 15.28], [1.69, 8.37, 15.28], [1.69, 7.17, 16.97], [0.0, 5.98, 16.97], [0.0, 9.56, 18.66], [1.69, 8.37, 18.66], [1.69, 7.17, 20.35], [0.0, 5.98, 20.35], [0.0, 4.78, 22.04], [1.69, 8.37, 22.04], [1.69, 7.17, 23.73], [0.0, 5.98, 23.73], [0.01, 4.78, 25.4], [1.69, 8.36, 25.43], [1.7, 7.17, 27.14], [0.0, 6.02, 27.08], [0.04, 4.6, 28.46], [1.72, 8.28, 28.93], [1.69, 11.68, 7.21], [6.76, 10.68, 6.68], [6.76, 14.34, 8.51], [1.69, 13.17, 8.52], [1.69, 11.94, 10.22], [0.0, 10.75, 10.21], [0.0, 9.56, 11.9], [1.69, 13.15, 11.9], [1.69, 11.95, 13.59], [0.0, 10.76, 13.59], [0.0, 9.56, 15.28], [1.69, 13.15, 15.28], [1.69, 11.95, 16.97], [0.0, 10.76, 16.97], [0.0, 14.34, 18.66], [1.69, 13.15, 18.66], [1.69, 11.95, 20.35], [0.0, 10.76, 20.35], [0.0, 9.56, 22.04], [1.69, 13.15, 22.04], [1.69, 11.95, 23.73], [0.0, 10.76, 23.73], [6.76, 9.54, 25.41], [1.69, 13.12, 25.43], [1.68, 11.9, 27.11], [6.74, 10.73, 27.13], [6.76, 9.23, 28.51], [1.68, 13.07, 28.83], [5.07, 2.12, 7.21], [3.38, 1.12, 6.68], [3.38, 4.78, 8.51], [5.07, 3.61, 8.52], [5.07, 2.38, 10.22], [3.38, 1.19, 10.21], [3.38, 0.0, 11.9], [5.07, 3.59, 11.9], [5.07, 2.39, 13.59], [3.38, 1.2, 13.59], [3.38, 0.0, 15.28], [5.07, 3.59, 15.28], [5.07, 2.39, 16.97], [3.38, 1.2, 16.97], [3.38, 4.78, 18.66], [5.07, 3.59, 18.66], [5.07, 2.39, 20.35], [3.38, 1.2, 20.35], [3.38, 0.0, 22.04], [5.07, 3.59, 22.04], [5.07, 2.39, 23.73], [3.38, 1.2, 23.73], [3.38, 14.34, 25.41], [5.07, 3.6, 25.41], [5.06, 2.39, 27.09], [3.37, 1.22, 27.07], [3.32, 14.32, 28.67], [5.11, 3.58, 28.88], [5.07, 6.9, 7.21], [3.38, 5.9, 6.68], [3.38, 9.56, 8.51], [5.07, 8.39, 8.52], [5.07, 7.16, 10.22], [3.38, 5.97, 10.21], [3.38, 4.78, 11.9], [5.07, 8.37, 11.9], [5.07, 7.17, 13.59], [3.38, 5.98, 13.59], [3.38, 4.78, 15.28], [5.07, 8.37, 15.28], [5.07, 7.17, 16.97], [3.38, 5.98, 16.97], [3.38, 9.56, 18.66], [5.07, 8.37, 18.66], [5.07, 7.17, 20.35], [3.38, 5.98, 20.35], [3.38, 4.78, 22.04], [5.07, 8.37, 22.04], [5.07, 7.17, 23.73], [3.38, 5.98, 23.73], [3.38, 4.78, 25.4], [5.06, 8.36, 25.4], [5.06, 7.16, 27.07], [3.39, 5.98, 27.12], [3.39, 4.64, 28.61], [5.05, 8.2, 28.87], [5.07, 11.68, 7.21], [3.38, 10.68, 6.68], [3.38, 14.34, 8.51], [5.07, 13.17, 8.52], [5.07, 11.94, 10.22], [3.38, 10.75, 10.21], [3.38, 9.56, 11.9], [5.07, 13.15, 11.9], [5.07, 11.95, 13.59], [3.38, 10.76, 13.59], [3.38, 9.56, 15.28], [5.07, 13.15, 15.28], [5.07, 11.95, 16.97], [3.38, 10.76, 16.97], [3.38, 14.34, 18.66], [5.07, 13.15, 18.66], [5.07, 11.95, 20.35], [3.38, 10.76, 20.35], [3.38, 9.56, 22.04], [5.07, 13.15, 22.04], [5.07, 11.95, 23.73], [3.38, 10.76, 23.73], [3.38, 9.55, 25.41], [5.07, 13.13, 25.42], [5.05, 11.91, 27.09], [3.38, 10.72, 27.11], [3.41, 9.51, 28.77], [5.06, 13.14, 28.75], [5.47, 14.11, 53.8], [3.8, 13.67, 52.3], [4.68, 9.29, 52.51], [2.11, 1.07, 52.27], [2.97, 11.63, 52.02], [0.49, 13.16, 51.84], [1.75, 10.12, 50.8], [6.29, 10.7, 50.65], [5.07, 0.25, 50.41], [2.79, 0.72, 50.05], [4.14, 12.18, 49.17], [1.51, 13.45, 48.93], [2.55, 9.86, 48.57], [6.7, 1.48, 48.39], [1.28, 11.49, 47.47], [5.77, 11.0, 47.1], [4.57, 14.23, 47.06], [2.3, 13.74, 46.69], [3.66, 9.42, 45.77], [1.02, 1.02, 45.58], [2.07, 11.77, 45.22], [6.19, 13.0, 45.04], [0.79, 10.15, 44.1], [5.28, 10.64, 43.74], [4.08, 0.24, 43.7], [1.81, 0.72, 43.33], [3.17, 12.22, 42.4], [0.53, 13.45, 42.21], [1.58, 9.87, 41.87], [5.7, 1.47, 41.67], [0.3, 11.49, 40.75], [4.79, 11.0, 40.37], [3.59, 14.23, 40.34], [1.32, 13.74, 39.97], [2.68, 9.42, 39.04], [0.04, 1.02, 38.85], [1.09, 11.77, 38.49], [5.21, 13.0, 38.31], [6.57, 10.15, 37.38], [4.3, 10.64, 37.01], [3.1, 0.24, 36.97], [0.83, 0.72, 36.61], [2.19, 12.25, 35.66], [6.31, 13.45, 35.5], [0.63, 9.85, 35.17], [4.72, 1.48, 34.92], [6.09, 11.46, 34.06], [3.79, 10.95, 33.65], [2.6, 14.32, 33.57], [0.46, 13.61, 33.25], [1.6, 9.44, 32.25], [5.95, 0.92, 32.3], [0.07, 11.77, 31.85], [4.19, 13.01, 31.61], [5.19, 10.12, 31.85], [3.48, 10.47, 30.39], [5.47, 6.94, 53.8], [3.8, 6.5, 52.3], [4.68, 2.12, 52.51], [2.11, 8.24, 52.27], [2.97, 4.46, 52.02], [0.49, 5.99, 51.84], [1.75, 2.95, 50.8], [6.29, 3.53, 50.65], [5.07, 7.42, 50.41], [2.79, 7.89, 50.05], [4.14, 5.01, 49.17], [1.51, 6.28, 48.93], [2.55, 2.69, 48.57], [6.7, 8.65, 48.39], [1.28, 4.31, 47.47], [5.77, 3.83, 47.1], [4.57, 7.06, 47.06], [2.3, 6.57, 46.69], [3.66, 2.25, 45.77], [1.02, 8.19, 45.58], [2.07, 4.6, 45.22], [6.19, 5.83, 45.04], [0.79, 2.98, 44.1], [5.28, 3.47, 43.74], [4.08, 7.41, 43.7], [1.81, 7.89, 43.33], [3.17, 5.05, 42.4], [0.53, 6.28, 42.21], [1.58, 2.69, 41.87], [5.7, 8.64, 41.67], [0.3, 4.31, 40.75], [4.79, 3.83, 40.37], [3.59, 7.06, 40.34], [1.32, 6.57, 39.97], [2.68, 2.25, 39.04], [0.04, 8.19, 38.85], [1.09, 4.6, 38.49], [5.21, 5.83, 38.31], [6.57, 2.98, 37.38], [4.3, 3.47, 37.01], [3.1, 7.41, 36.97], [0.83, 7.89, 36.61], [2.25, 5.05, 35.54], [6.37, 6.24, 35.53], [0.6, 2.72, 35.14], [4.76, 8.59, 34.96], [6.05, 4.28, 33.91], [3.83, 3.79, 33.36], [2.74, 7.08, 33.37], [0.49, 6.55, 33.38], [1.56, 2.33, 32.11], [5.9, 8.06, 32.29], [0.27, 4.82, 31.89], [4.46, 5.83, 31.37], [5.12, 2.03, 30.6], [3.16, 0.96, 30.26]], "relaxed_positions_A": [[1.69, 2.12, 7.21], [6.76, 1.12, 6.68], [6.76, 4.78, 8.51], [1.69, 3.61, 8.52], [1.69, 2.38, 10.22], [0.0, 1.19, 10.21], [0.0, 0.0, 11.9], [1.69, 3.59, 11.9], [1.69, 2.39, 13.59], [0.0, 1.2, 13.59], [0.0, 0.0, 15.28], [1.69, 3.59, 15.28], [1.69, 2.39, 16.97], [0.0, 1.2, 16.97], [0.0, 4.78, 18.66], [1.69, 3.59, 18.66], [1.69, 2.39, 20.35], [0.0, 1.2, 20.35], [0.0, 0.0, 22.04], [1.69, 3.59, 22.04], [1.69, 2.39, 23.73], [0.0, 1.2, 23.73], [0.0, 14.32, 25.42], [1.69, 3.6, 25.42], [1.69, 2.42, 27.11], [0.01, 1.25, 27.12], [0.01, 14.08, 28.43], [1.68, 3.58, 28.99], [1.69, 6.9, 7.21], [6.76, 5.9, 6.68], [6.76, 9.56, 8.51], [1.69, 8.39, 8.52], [1.69, 7.16, 10.22], [0.0, 5.97, 10.21], [0.0, 4.78, 11.9], [1.69, 8.37, 11.9], [1.69, 7.17, 13.59], [0.0, 5.98, 13.59], [0.0, 4.78, 15.28], [1.69, 8.37, 15.28], [1.69, 7.17, 16.97], [0.0, 5.98, 16.97], [0.0, 9.56, 18.66], [1.69, 8.37, 18.66], [1.69, 7.17, 20.35], [0.0, 5.98, 20.35], [0.0, 4.78, 22.04], [1.69, 8.37, 22.04], [1.69, 7.17, 23.73], [0.0, 5.98, 23.73], [0.0, 4.78, 25.39], [1.69, 8.37, 25.43], [1.68, 7.18, 27.13], [-0.0, 6.01, 27.06], [0.03, 4.61, 28.47], [1.71, 8.25, 28.98], [1.69, 11.68, 7.21], [6.76, 10.68, 6.68], [6.76, 14.34, 8.51], [1.69, 13.17, 8.52], [1.69, 11.94, 10.22], [0.0, 10.75, 10.21], [0.0, 9.56, 11.9], [1.69, 13.15, 11.9], [1.69, 11.95, 13.59], [0.0, 10.76, 13.59], [0.0, 9.56, 15.28], [1.69, 13.15, 15.28], [1.69, 11.95, 16.97], [0.0, 10.76, 16.97], [0.0, 14.34, 18.66], [1.69, 13.15, 18.66], [1.69, 11.95, 20.35], [0.0, 10.76, 20.35], [0.0, 9.56, 22.04], [1.69, 13.15, 22.04], [1.69, 11.95, 23.73], [0.0, 10.76, 23.73], [6.75, 9.54, 25.41], [1.68, 13.12, 25.44], [1.67, 11.9, 27.13], [6.74, 10.72, 27.14], [6.75, 9.21, 28.51], [1.67, 13.05, 28.86], [5.07, 2.12, 7.21], [3.38, 1.12, 6.68], [3.38, 4.78, 8.51], [5.07, 3.61, 8.52], [5.07, 2.38, 10.22], [3.38, 1.19, 10.21], [3.38, 0.0, 11.9], [5.07, 3.59, 11.9], [5.07, 2.39, 13.59], [3.38, 1.2, 13.59], [3.38, 0.0, 15.28], [5.07, 3.59, 15.28], [5.07, 2.39, 16.97], [3.38, 1.2, 16.97], [3.38, 4.78, 18.66], [5.07, 3.59, 18.66], [5.07, 2.39, 20.35], [3.38, 1.2, 20.35], [3.38, 0.0, 22.04], [5.07, 3.59, 22.04], [5.07, 2.39, 23.73], [3.38, 1.2, 23.73], [3.37, 14.33, 25.42], [5.07, 3.6, 25.42], [5.06, 2.38, 27.08], [3.36, 1.22, 27.09], [3.31, 14.32, 28.68], [5.1, 3.58, 28.9], [5.07, 6.9, 7.21], [3.38, 5.9, 6.68], [3.38, 9.56, 8.51], [5.07, 8.39, 8.52], [5.07, 7.16, 10.22], [3.38, 5.97, 10.21], [3.38, 4.78, 11.9], [5.07, 8.37, 11.9], [5.07, 7.17, 13.59], [3.38, 5.98, 13.59], [3.38, 4.78, 15.28], [5.07, 8.37, 15.28], [5.07, 7.17, 16.97], [3.38, 5.98, 16.97], [3.38, 9.56, 18.66], [5.07, 8.37, 18.66], [5.07, 7.17, 20.35], [3.38, 5.98, 20.35], [3.38, 4.78, 22.04], [5.07, 8.37, 22.04], [5.07, 7.17, 23.73], [3.38, 5.98, 23.73], [3.37, 4.78, 25.4], [5.06, 8.37, 25.41], [5.07, 7.17, 27.07], [3.37, 6.0, 27.1], [3.37, 4.58, 28.51], [5.04, 8.17, 28.89], [5.07, 11.68, 7.21], [3.38, 10.68, 6.68], [3.38, 14.34, 8.51], [5.07, 13.17, 8.52], [5.07, 11.94, 10.22], [3.38, 10.75, 10.21], [3.38, 9.56, 11.9], [5.07, 13.15, 11.9], [5.07, 11.95, 13.59], [3.38, 10.76, 13.59], [3.38, 9.56, 15.28], [5.07, 13.15, 15.28], [5.07, 11.95, 16.97], [3.38, 10.76, 16.97], [3.38, 14.34, 18.66], [5.07, 13.15, 18.66], [5.07, 11.95, 20.35], [3.38, 10.76, 20.35], [3.38, 9.56, 22.04], [5.07, 13.15, 22.04], [5.07, 11.95, 23.73], [3.38, 10.76, 23.73], [3.38, 9.56, 25.42], [5.07, 13.13, 25.43], [5.05, 11.9, 27.12], [3.37, 10.71, 27.14], [3.4, 9.48, 28.8], [5.04, 13.14, 28.78], [5.51, 14.13, 53.78], [3.84, 13.69, 52.28], [4.72, 9.31, 52.49], [2.15, 1.09, 52.25], [3.01, 11.65, 52.01], [0.53, 13.18, 51.82], [1.79, 10.14, 50.78], [6.33, 10.72, 50.63], [5.11, 0.27, 50.39], [2.83, 0.74, 50.03], [4.17, 12.2, 49.15], [1.55, 13.47, 48.91], [2.58, 9.88, 48.55], [6.74, 1.5, 48.38], [1.32, 11.51, 47.45], [5.81, 11.02, 47.08], [4.61, 14.25, 47.04], [2.34, 13.76, 46.68], [3.7, 9.44, 45.75], [1.06, 1.04, 45.56], [2.11, 11.79, 45.2], [6.23, 13.02, 45.02], [0.83, 10.17, 44.08], [5.32, 10.66, 43.72], [4.12, 0.26, 43.68], [1.85, 0.74, 43.31], [3.21, 12.24, 42.38], [0.57, 13.47, 42.19], [1.62, 9.89, 41.85], [5.74, 1.49, 41.65], [0.34, 11.51, 40.73], [4.83, 11.02, 40.36], [3.63, 14.25, 40.32], [1.36, 13.76, 39.95], [2.72, 9.44, 39.02], [0.08, 1.04, 38.83], [1.12, 11.79, 38.48], [5.25, 13.02, 38.29], [6.61, 10.17, 37.36], [4.34, 10.66, 36.99], [3.14, 0.26, 36.95], [0.87, 0.74, 36.59], [2.22, 12.26, 35.68], [6.34, 13.47, 35.52], [0.67, 9.86, 35.17], [4.74, 1.49, 34.91], [6.16, 11.46, 34.05], [3.83, 10.98, 33.68], [2.65, 14.3, 33.6], [0.5, 13.62, 33.26], [1.63, 9.49, 32.4], [5.97, 0.9, 32.3], [0.13, 11.8, 31.85], [4.25, 12.97, 31.67], [5.32, 10.12, 31.76], [3.49, 10.42, 30.46], [5.51, 6.96, 53.78], [3.84, 6.52, 52.28], [4.72, 2.14, 52.49], [2.15, 8.26, 52.25], [3.01, 4.48, 52.01], [0.53, 6.01, 51.82], [1.79, 2.97, 50.78], [6.33, 3.55, 50.63], [5.11, 7.44, 50.39], [2.83, 7.91, 50.03], [4.17, 5.03, 49.15], [1.55, 6.3, 48.91], [2.58, 2.71, 48.55], [6.74, 8.67, 48.38], [1.32, 4.34, 47.45], [5.81, 3.85, 47.08], [4.61, 7.08, 47.04], [2.34, 6.59, 46.68], [3.7, 2.27, 45.75], [1.06, 8.21, 45.56], [2.11, 4.62, 45.2], [6.23, 5.85, 45.02], [0.83, 3.0, 44.08], [5.32, 3.49, 43.72], [4.12, 7.43, 43.68], [1.85, 7.91, 43.31], [3.21, 5.07, 42.38], [0.57, 6.3, 42.19], [1.62, 2.72, 41.85], [5.74, 8.66, 41.65], [0.34, 4.34, 40.73], [4.83, 3.85, 40.36], [3.63, 7.08, 40.32], [1.36, 6.59, 39.95], [2.72, 2.27, 39.02], [0.08, 8.21, 38.83], [1.12, 4.62, 38.48], [5.25, 5.85, 38.29], [6.61, 3.0, 37.36], [4.34, 3.49, 36.99], [3.14, 7.43, 36.95], [0.87, 7.91, 36.59], [2.29, 5.06, 35.56], [6.4, 6.25, 35.53], [0.64, 2.73, 35.11], [4.8, 8.6, 34.96], [6.11, 4.27, 33.9], [3.86, 3.79, 33.36], [2.8, 7.08, 33.42], [0.55, 6.54, 33.34], [1.57, 2.31, 32.19], [5.95, 8.08, 32.32], [0.3, 4.81, 31.86], [4.54, 5.88, 31.46], [5.1, 2.04, 30.63], [3.16, 0.92, 30.33]], "largest_force_eV_per_A": 0.038}, "notes_on_the_results": {"warnings": ["PrCuS₂'s bare levels, and so the dipole, are those of its partly filled plane, and may be far from a real surface's. So may the line-up, where the crystals hardly bond.", "The joined cell has rearranged, moving an atom of S in PrCuS₂ by 2.6 Å, and another search could end elsewhere."]}, "run_times": ["structure search with the learned potential PET-MAD and D3 (280 atoms): 625 s on 16 vCPUs (AMD EPYC).", "r²SCAN+rVV10 potentials and edges of a bulk crystal in our DFT code, 2 runs (2 to 16 atoms): 4 to 13 s each on 16 vCPUs (AMD EPYC).", "HSE06 band edges of a bulk crystal in our DFT code (2 atoms): 8 s on 16 vCPUs (Intel Xeon).", "HSE06 band edges of a bulk crystal in our DFT code (16 atoms): 38 s on 16 vCPUs (Intel Xeon).", "r²SCAN+rVV10 relaxation of a slab in our DFT code, 3 runs (112 to 280 atoms): 306 to 3,505 s each on 16 vCPUs (Intel Xeon).", "r²SCAN+rVV10 single point of a slab in our DFT code, 3 runs (112 to 280 atoms): 61 to 724 s each on 16 vCPUs (AMD EPYC)."]}